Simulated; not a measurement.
{"series": "The size of an interstitial Mn in crystals with a gap, at the charge +2", "what_changes": "the host", "about": "These values are gathered from the members' own records, and the series may have further members that aren't given here. A pair of members is compared in the methods that have both. The methods disagree on it if two put it in opposite orders, each by more than any stated margin, and it's otherwise too close to tell if one is within that margin. Signs are counted likewise. A percentage is null where the mean size is within the margin. Agreement between methods doesn't show that they're right.", "quantities": [{"quantity": "the relaxation volume with the Fermi level tied to the conduction band's edge, in Å³", "methods_and_checks": ["Plane-wave PAW DFT, from supercells' stresses, with each method on its own lattice. Against measurements, and as a share of their mean size, HSE06 missed the volumes of 12 dopants in Si, Ge, GaAs and diamond by 20% on average, the pressure shifts of 16 levels in Si, Ge, GaAs and InP by 19%, and the traceless dipoles of 6 defects in Si and diamond by 26%, with every clear sign right. Most of those levels' shifts are largely the band's own. No other host was checked, and so no oxide or nitride."], "members": [{"member": "SiGe ordered as zinc blende", "HSE06": 8.2, "DD-r²SCAN": 7.7, "r²SCAN": 6.8}, {"member": "germanium", "note": "This volume may depend on the supercell."}, {"member": "silicon", "HSE06": 5.2, "DD-r²SCAN": 4.5, "r²SCAN": 3.3}]}]}